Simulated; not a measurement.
{"series": "added HX (6.8 per nm², or 12 for each (1×1) cell of the unreconstructed face), on bare bixbyite In₂O₃(111)", "what_changes": "the halogen X", "about": "These values are gathered from the members' own records, and the series may have further members that aren't given here. A pair of members is compared in the methods that have both. The methods disagree on it if two put it in opposite orders, each by more than any stated margin, and it's otherwise too close to tell if one is within that margin. Signs are counted likewise. A percentage is null where the mean size is within the margin. Agreement between methods doesn't show that they're right.", "quantities": [{"quantity": "the mean energy of HX(g) → HX(surface, split or whole), in eV", "methods_and_checks": ["r²SCAN+rVV10, on the lowest structures that a search on learned potentials and DFT's relaxations found. A mean or a change counts from the starting surface. RPBE, rev-vdW-DF2 and HSE06 are single points on the r²SCAN+rVV10 structures and lattice, and of those only rev-vdW-DF2 has dispersion. The cell keeps the untreated lattice, so a modified layer can be strained. Energies have no zero-point, thermal or spin–orbit terms, and none is a barrier. These values haven't been checked against measurements."], "members": [{"member": "F", "note": "Back bonds broken in the cell: 10. Added atoms that lie beneath a neighbour, other than H on N, O or a halogen: 0. Still whole: 0 of the 12 HF. Formed, and still on the surface: 5 H₂O (5 bonded to an atom of the surface).", "r²SCAN+rVV10": -1.57, "RPBE": -0.87, "rev-vdW-DF2": -1.28, "HSE06": -1.26}, {"member": "Cl", "note": "Back bonds broken in the cell: 10. Added atoms that lie beneath a neighbour, other than H on N, O or a halogen: 1. Atoms other than H, N, O, S and halogens that lie over 1.2 Å from the starting places that they best match: 2 In (up to 5.8 Å; 2 lifted by over 1.5 Å, and at most 3.7). Still whole: 0 of the 12 HCl. New bonds among the surface's own atoms: 2 In–O.", "r²SCAN+rVV10": -1.66, "RPBE": -1.04, "rev-vdW-DF2": -1.45, "HSE06": -1.44}, {"member": "Br", "note": "Back bonds broken in the cell: 10. Added atoms that lie beneath a neighbour, other than H on N, O or a halogen: 0. Atoms other than H, N, O, S and halogens that lie over 1.2 Å from the starting places that they best match: 2 In (up to 5.8 Å; 2 lifted by over 1.5 Å, and at most 3.8). Still whole: 0 of the 12 HBr. New bonds among the surface's own atoms: 2 In–O.", "r²SCAN+rVV10": -1.85, "RPBE": -1.17, "rev-vdW-DF2": -1.63, "HSE06": -1.61}], "agreement": {"margin": 0.03, "all methods": {"on_each_member's_sign": {"agree": 3, "disagree": 0}, "on_each_pair's_order": {"agree": 3, "disagree": 0}}, "RPBE against r²SCAN+rVV10": {"on_each_member's_sign": {"agree": 3, "disagree": 0}, "on_each_pair's_order": {"agree": 3, "disagree": 0}, "mean_difference": 0.667, "mean_absolute_difference_as_percent_of_the_mean_size": 39.4, "mean_absolute_difference_in_changes_between_members_as_percent_of_their_mean_size": 28.6}, "rev-vdW-DF2 against r²SCAN+rVV10": {"on_each_member's_sign": {"agree": 3, "disagree": 0}, "on_each_pair's_order": {"agree": 3, "disagree": 0}, "mean_difference": 0.24, "mean_absolute_difference_as_percent_of_the_mean_size": 14.2, "mean_absolute_difference_in_changes_between_members_as_percent_of_their_mean_size": 28.6}, "HSE06 against r²SCAN+rVV10": {"on_each_member's_sign": {"agree": 3, "disagree": 0}, "on_each_pair's_order": {"agree": 3, "disagree": 0}, "mean_difference": 0.257, "mean_absolute_difference_as_percent_of_the_mean_size": 15.2, "mean_absolute_difference_in_changes_between_members_as_percent_of_their_mean_size": 32.1}}}, {"quantity": "the rise of the vacuum level over the slab's inside, in eV", "methods_and_checks": ["r²SCAN+rVV10, on the lowest structures that a search on learned potentials and DFT's relaxations found. A mean or a change counts from the starting surface. RPBE, rev-vdW-DF2 and HSE06 are single points on the r²SCAN+rVV10 structures and lattice, and of those only rev-vdW-DF2 has dispersion. The cell keeps the untreated lattice, so a modified layer can be strained. Energies have no zero-point, thermal or spin–orbit terms, and none is a barrier. These values haven't been checked against measurements. A rebuilt layer's shift of levels depends on the structure that its search ended in, which all the methods share. In 76 such layers a second search moved it by a mean 22% (0.24 eV) in r²SCAN+rVV10, and by up to 2 eV, with a change of sign. It moved 78 plain overlayers' shifts by a mean 4%, and seven of those by 0.05 to 0.5 eV."], "members": [{"member": "F", "r²SCAN+rVV10": 0.04, "RPBE": 0.08, "rev-vdW-DF2": 0.01, "HSE06": 0.12}, {"member": "Cl", "r²SCAN+rVV10": 1.59, "RPBE": 1.64, "rev-vdW-DF2": 1.45, "HSE06": 1.72}, {"member": "Br", "r²SCAN+rVV10": 1.53, "RPBE": 1.54, "rev-vdW-DF2": 1.34, "HSE06": 1.66}], "agreement": {"margin": 0.03, "all methods": {"on_each_member's_sign": {"agree": 2, "disagree": 0, "too_close_to_tell": 1}, "on_each_pair's_order": {"agree": 3, "disagree": 0}}, "RPBE against r²SCAN+rVV10": {"on_each_member's_sign": {"agree": 3, "disagree": 0}, "on_each_pair's_order": {"agree": 3, "disagree": 0}, "mean_difference": 0.0333, "mean_absolute_difference_as_percent_of_the_mean_size": 3.2, "mean_absolute_difference_in_changes_between_members_as_percent_of_their_mean_size": 2.6}, "rev-vdW-DF2 against r²SCAN+rVV10": {"on_each_member's_sign": {"agree": 2, "disagree": 0, "too_close_to_tell": 1}, "on_each_pair's_order": {"agree": 3, "disagree": 0}, "mean_difference": -0.12, "mean_absolute_difference_as_percent_of_the_mean_size": 11.4, "mean_absolute_difference_in_changes_between_members_as_percent_of_their_mean_size": 10.3}, "HSE06 against r²SCAN+rVV10": {"on_each_member's_sign": {"agree": 3, "disagree": 0}, "on_each_pair's_order": {"agree": 3, "disagree": 0}, "mean_difference": 0.113, "mean_absolute_difference_as_percent_of_the_mean_size": 10.8, "mean_absolute_difference_in_changes_between_members_as_percent_of_their_mean_size": 3.2}}}, {"quantity": "the energy to take off InX₃(g), in eV", "methods_and_checks": ["r²SCAN+rVV10. Each value is one local removal from the lowest structure that a search found, with ligands from within 5 Å. What stays behind was only relaxed, so a value is an upper bound, and can jump by several eV between members with the atom that was within reach and how well its hole heals. All the methods share those structures, so their agreement doesn't make such a jump a trend in etching. None has been checked against a measurement. RPBE, rev-vdW-DF2 and HSE06 are single points on the r²SCAN+rVV10 structures and lattice, and of those only rev-vdW-DF2 has dispersion. The cell keeps the untreated lattice, so a modified layer can be strained. Energies have no zero-point, thermal or spin–orbit terms, and none is a barrier."], "members": [{"member": "F", "note": "Bonds cut: 4 In–O and 5 In–F. It had 2 of its 3 ligands, and took 1 from other atoms.", "r²SCAN+rVV10": 5.33, "RPBE": 2.58, "rev-vdW-DF2": 4.29, "HSE06": 4.0}, {"member": "Cl", "note": "Bonds cut: 1 In–O. It had 3 of its 3 ligands already.", "r²SCAN+rVV10": 2.17, "RPBE": 0.79, "rev-vdW-DF2": 1.85, "HSE06": 1.39}, {"member": "Br", "note": "Bonds cut: 1 In–O. It had 3 of its 3 ligands already.", "r²SCAN+rVV10": 2.04, "RPBE": 0.46, "rev-vdW-DF2": 1.69, "HSE06": 1.14}], "agreement": {"margin": 0.03, "all methods": {"on_each_member's_sign": {"agree": 3, "disagree": 0}, "on_each_pair's_order": {"agree": 3, "disagree": 0}}, "RPBE against r²SCAN+rVV10": {"on_each_member's_sign": {"agree": 3, "disagree": 0}, "on_each_pair's_order": {"agree": 3, "disagree": 0}, "mean_difference": -1.9, "mean_absolute_difference_as_percent_of_the_mean_size": 59.9, "mean_absolute_difference_in_changes_between_members_as_percent_of_their_mean_size": 41.6}, "rev-vdW-DF2 against r²SCAN+rVV10": {"on_each_member's_sign": {"agree": 3, "disagree": 0}, "on_each_pair's_order": {"agree": 3, "disagree": 0}, "mean_difference": -0.57, "mean_absolute_difference_as_percent_of_the_mean_size": 17.9, "mean_absolute_difference_in_changes_between_members_as_percent_of_their_mean_size": 21.9}, "HSE06 against r²SCAN+rVV10": {"on_each_member's_sign": {"agree": 3, "disagree": 0}, "on_each_pair's_order": {"agree": 3, "disagree": 0}, "mean_difference": -1.0, "mean_absolute_difference_as_percent_of_the_mean_size": 31.6, "mean_absolute_difference_in_changes_between_members_as_percent_of_their_mean_size": 16.7}}}, {"quantity": "the energy to take off H₂O(g), in eV", "methods_and_checks": ["r²SCAN+rVV10. Each value is one local removal from the lowest structure that a search found, with ligands from within 5 Å. What stays behind was only relaxed, so a value is an upper bound, and can jump by several eV between members with the atom that was within reach and how well its hole heals. All the methods share those structures, so their agreement doesn't make such a jump a trend in etching. None has been checked against a measurement. RPBE, rev-vdW-DF2 and HSE06 are single points on the r²SCAN+rVV10 structures and lattice, and of those only rev-vdW-DF2 has dispersion. The cell keeps the untreated lattice, so a modified layer can be strained. Energies have no zero-point, thermal or spin–orbit terms, and none is a barrier."], "members": [{"member": "F", "note": "Bonds cut: 1 In–O. It had 2 of its 2 ligands already.", "r²SCAN+rVV10": 1.1, "RPBE": 0.39, "rev-vdW-DF2": 0.91, "HSE06": 0.77}, {"member": "Cl", "note": "Bonds cut: 3 In–O and 2 O–H. It had none of its 2 ligands, and took 2 from other atoms. With the rest in its lowest known form it would be 1.18 eV in r²SCAN+rVV10.", "r²SCAN+rVV10": 1.38, "RPBE": 1.04, "rev-vdW-DF2": 1.24, "HSE06": 1.22}, {"member": "Br", "note": "Bonds cut: 2 In–O and 1 O–H. It had 1 of its 2 ligands, and took 1 from other atoms.", "r²SCAN+rVV10": 0.56, "RPBE": -0.09, "rev-vdW-DF2": 0.41, "HSE06": 0.27}], "agreement": {"margin": 0.03, "all methods": {"on_each_member's_sign": {"agree": 2, "disagree": 1}, "on_each_pair's_order": {"agree": 3, "disagree": 0}}, "RPBE against r²SCAN+rVV10": {"on_each_member's_sign": {"agree": 2, "disagree": 1}, "on_each_pair's_order": {"agree": 3, "disagree": 0}, "mean_difference": -0.567, "mean_absolute_difference_as_percent_of_the_mean_size": 55.9, "mean_absolute_difference_in_changes_between_members_as_percent_of_their_mean_size": 45.1}, "rev-vdW-DF2 against r²SCAN+rVV10": {"on_each_member's_sign": {"agree": 3, "disagree": 0}, "on_each_pair's_order": {"agree": 3, "disagree": 0}, "mean_difference": -0.16, "mean_absolute_difference_as_percent_of_the_mean_size": 15.8, "mean_absolute_difference_in_changes_between_members_as_percent_of_their_mean_size": 6.1}, "HSE06 against r²SCAN+rVV10": {"on_each_member's_sign": {"agree": 3, "disagree": 0}, "on_each_pair's_order": {"agree": 3, "disagree": 0}, "mean_difference": -0.26, "mean_absolute_difference_as_percent_of_the_mean_size": 25.7, "mean_absolute_difference_in_changes_between_members_as_percent_of_their_mean_size": 20.7}}}]}